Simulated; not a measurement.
{"material": "P-1 HfZrO₄(101) [baddeleyite (-101)] on P2₁/c HfO₂(10-1)", "family": "junctions of semiconductors and insulators", "design": {"substrate": "HfO2", "film": "HfZrO4", "fit": 1}, "method": "One abrupt interface between two stoichiometric slabs in vacuum, at 0 K, with the film strained to the substrate. Indices are on the axes of each space group's standard setting. Each crystal was relaxed beforehand in r²SCAN+rVV10 in VASP. The learned potential PET-MAD ranked its faces and endings, and with D3 chose the arrangement, and but for magnetic metals and some other magnets set the film's thinning and inner displacements and each slab's far face, which DFT holds as they are. r²SCAN+rVV10 in our DFT code (PAW, 480 eV, dipole correction) relaxed up to 6 Å on each side of the interface, and the same atoms of each slab alone, for up to three pairs of endings. The values are those of the pair with the highest work of separation less the cost of its two cuts, which is the potential's less what the bare slabs gain in DFT. Band edges are those of the unstrained bulk crystals in HSE06, plus any spin–orbit shift from r²SCAN in VASP, lined up by the atoms' potentials in each slab's middle, and followed to the interface along any field there.", "check_against_measurements": {"summary": "The valence offsets were compared with published measurements on 103 pairs, whatever face was measured, and the conduction offsets on 40, many of them derived from measured gaps. They were 0.91 and 0.93 eV off (root mean square). Half of the valence offsets were within 0.38 eV, but 19 missed by over 1 eV, and the worst by 3.9 eV. Sorted afterwards, those with a face that is said to be made neutral by a partly filled plane, or with a warning of a field, did no better than predicting no change, and those with a gap of over 6 eV were about 1.2 eV off. The work and the dipole are unchecked. About a fifth of the library was added after this comparison: most of its magnets, ordered alloys and semimetals, every crystal of over 24 atoms, and those with Pr, Nd or a noble gas.", "properties": {"valence offset": {"bar": "missed, with a mean error in a change of 0.92 eV, against a bar of 0.35 and 1.76 for predicting no change", "least_change_taken_as_resolved": "0.95 eV"}, "conduction offset": {"bar": "missed, with a mean error in a change of 0.70 eV, against a bar of 0.35 and 1.42 for predicting no change", "least_change_taken_as_resolved": "0.95 eV"}}}, "warnings": ["Under this face, HfZrO₄'s ordered cell has planes with unlike shares of Hf and Zr, where a random alloy's are alike. So its bare levels and the values belong to this ordering and ending, and needn't be the alloy's.", "HfZrO₄ is a small ordered cell, which stands for a crystal whose mixed atoms are usually disordered. Its gap and band edges may differ from a random one's by a few tenths of an eV.", "Nothing tests how far the two crystals would react in time, or whether this interface could be grown. Other faces, endings or oxygen contents can give very different values."], "caution": "Some of these results are doubtful; see the notes after them.", "substrate": {"formula": "HfO2", "space_group": "P2_1/c", "lattice_lengths_A": [5.093, 5.17, 5.267], "face": "(10-1)", "cells_in_the_ending": 1, "outer_planes_before_relaxing": "O, HfO at 0.7 Å, HfO at 1.1 Å, O₂ at 1.9 Å (the cut goes through a plane of O₂, and leaves it partly filled, with O)", "on_the_relaxed_bare_face": "each element's outermost atom lies at a depth of 0.0 Å for O and 1.0 Å for Hf", "hse06_gap_eV": 5.67, "r2scan_rvv10_gap_without_spin_orbit_coupling_eV": 4.57, "spin_orbit_coupling_included": true, "bare_ionisation_energy_eV": 7.58, "bare_electron_affinity_eV": 1.92}, "film": {"formula": "HfZrO4", "space_group": "P-1", "lattice_lengths_A": [5.118, 5.194, 5.295], "face": "(101)", "cells_in_the_ending": 1, "outer_planes_before_relaxing": "O, HfO at 0.7 Å, HfO at 1.1 Å, O₂ at 1.9 Å (the cut goes through a plane of O₂, and leaves it partly filled, with O)", "on_the_relaxed_bare_face": "each element's outermost atom lies at a depth of 0.0 Å for O, 0.9 Å for Hf and 2.6 Å for Zr", "note": "The lattice lengths are the unstrained crystal's, and the bare levels the strained film's.", "hse06_gap_eV": 5.37, "r2scan_rvv10_gap_without_spin_orbit_coupling_eV": 4.29, "spin_orbit_coupling_included": true, "bare_ionisation_energy_eV": 7.56, "bare_electron_affinity_eV": 2.19}, "fit": "1 cell of HfZrO₄(101) on 1 of HfO₂(10-1), with [010] along [010], in 34.6 Å² and 120 atoms; the film is strained by −0.4% and −0.5% in the plane and +0.6% along its normal", "values": {"valence_offset_eV": 0.04, "conduction_offset_eV": -0.26, "work_of_separation_J_per_m2": 3.73, "shortest_distance_across_A": 2.04, "interface_dipole_eV": 0.02, "alignment": "between types I and II, as the two valence edges are nearly level"}, "standard_errors": {}, "definitions": {"valence_offset_eV": "The film's valence edge less the substrate's.", "conduction_offset_eV": "The film's conduction edge less the substrate's.", "work_of_separation_J_per_m2": "The energy to part the interface into two relaxed slabs, with the film still strained.", "shortest_distance_across_A": "The shortest distance between an atom of the substrate and one of the film.", "interface_dipole_eV": "How far joining raises the film's levels against the substrate's, from where a common vacuum level puts them."}, "search": ["the learned potential PET-MAD, with D3's dispersion, relaxed 64 placings of 2 pairs of endings, and has a work of separation of 3.70 J/m² for this one", "HfO₂ ends, before relaxing and in one cell of its face, in O, HfO at 0.7 Å, HfO at 1.1 Å, O₂ at 1.9 Å (the cut goes through a plane of O₂, and leaves it partly filled, with O)", "HfZrO₄ ends, before relaxing and in one cell of its face, in O, HfO at 0.7 Å, HfO at 1.1 Å, O₂ at 1.9 Å (the cut goes through a plane of O₂, and leaves it partly filled, with O)", "HfZrO₄'s indices are on its ordered cell's axes, and its (101) is the (-101) face of its parent baddeleyite"], "other_endings": ["in the same DFT with HfZrO₄ ending in O, ZrO at 0.7 Å, ZrO at 1.1 Å, O₂ at 1.9 Å (the cut goes through a plane of O₂, and leaves it partly filled, with O), which ranks 0.18 J/m² behind: valence offset +0.04 eV, conduction offset −0.26 eV, dipole −0.10 eV and work of separation 3.56 J/m², with a bare ionisation energy of 7.44 eV for HfZrO₄ and O–Hf nearest across (its joined cell's furthest atom, of O, moved 0.03 Å)"], "bonding": "shortest distance across 2.04 Å (Hf–O, the film's atom first); contacts within 1.17 times their covalent radii and 0.7 Å of both atoms' shortest: Hf–O 8.7 per nm² at 2.04–2.22 Å, O–Hf 8.7 per nm² at 2.04–2.23 Å", "structure": {"cell_A": [[5.17, 0.0, 0.0], [0.0, 6.701, 0.0], [0.0, 0.0, 53.76]], "symbols": "O Hf O O Hf O O Hf O O Hf O O Hf O O Hf O O Hf O O Hf O O Hf O O Hf O O Hf O O Hf O O Hf O O Hf O O Hf O O Hf O O Hf O O Hf O O Hf O O Hf O O Zr O O Zr O O Hf O O Hf O O Zr O O Zr O O Hf O O Hf O O Zr O O Zr O O Hf O O Hf O O Zr O O Zr O O Hf O O Hf O O Zr O O Zr O O Hf O O Hf O", "substrate_atoms": 60, "positions_from_the_learned_potential_A": [[4.76, 5.87, 6.94], [5.0, 0.94, 7.88], [3.95, 2.89, 7.85], [1.23, 2.55, 8.06], [0.09, 4.4, 8.25], [0.97, 6.37, 8.9], [3.5, 0.72, 9.1], [2.74, 2.69, 9.54], [3.85, 4.68, 9.75], [1.33, 4.21, 10.09], [2.38, 6.15, 10.3], [1.71, 1.39, 10.83], [4.29, 2.51, 11.02], [4.95, 4.4, 11.66], [3.93, 6.39, 11.81], [1.25, 5.92, 12.08], [0.21, 1.22, 12.19], [0.85, 3.14, 12.85], [3.43, 4.24, 13.02], [2.8, 6.17, 13.65], [3.84, 1.45, 13.79], [1.33, 0.97, 14.05], [2.37, 2.94, 14.19], [1.74, 4.88, 14.83], [4.32, 5.98, 14.99], [4.96, 1.21, 15.63], [3.92, 3.19, 15.77], [1.25, 2.71, 16.03], [0.21, 4.68, 16.17], [0.85, 6.62, 16.8], [3.43, 1.02, 16.97], [2.8, 2.96, 17.6], [3.84, 4.93, 17.74], [1.33, 4.45, 18.0], [2.37, 6.43, 18.14], [1.74, 1.66, 18.78], [4.32, 2.76, 18.94], [4.96, 4.7, 19.58], [3.92, 6.67, 19.72], [1.25, 6.19, 19.98], [0.21, 1.47, 20.12], [0.85, 3.4, 20.75], [3.43, 4.5, 20.92], [2.8, 6.44, 21.56], [3.84, 1.71, 21.7], [1.33, 1.23, 21.95], [2.37, 3.21, 22.1], [1.72, 5.14, 22.72], [4.31, 6.24, 22.92], [4.95, 1.48, 23.54], [3.92, 3.45, 23.69], [1.26, 2.97, 23.94], [0.22, 4.95, 24.09], [0.87, 0.18, 24.7], [3.46, 1.29, 24.91], [2.8, 3.22, 25.53], [3.84, 5.19, 25.67], [1.33, 4.71, 25.92], [2.37, 6.69, 26.08], [1.72, 1.92, 26.69], [2.21, 5.79, 46.82], [2.46, 4.0, 45.88], [1.4, 2.05, 45.9], [3.88, 2.39, 45.69], [2.73, 0.54, 45.5], [3.64, 5.29, 44.88], [0.99, 4.22, 44.61], [0.21, 2.25, 44.19], [1.31, 0.27, 43.98], [3.98, 0.74, 43.64], [5.01, 5.5, 43.44], [4.33, 3.55, 42.93], [1.73, 2.43, 42.69], [2.41, 0.55, 42.04], [1.37, 5.26, 41.9], [3.9, 5.72, 41.64], [2.84, 3.73, 41.53], [3.5, 1.82, 40.87], [0.91, 0.7, 40.66], [0.25, 5.47, 40.06], [1.28, 3.5, 39.91], [3.96, 3.98, 39.65], [5.0, 2.01, 39.5], [4.34, 0.07, 38.9], [1.74, 5.66, 38.68], [2.4, 3.73, 38.05], [1.35, 1.76, 37.91], [3.89, 2.24, 37.66], [2.84, 0.26, 37.52], [3.49, 5.04, 36.88], [0.89, 3.92, 36.67], [0.24, 1.99, 36.07], [1.27, 0.01, 35.92], [3.95, 0.5, 35.66], [4.98, 5.22, 35.51], [4.33, 3.29, 34.91], [1.73, 2.17, 34.69], [2.39, 0.25, 34.06], [1.33, 4.97, 33.92], [3.87, 5.45, 33.67], [2.82, 3.48, 33.53], [3.48, 1.55, 32.89], [0.88, 0.43, 32.68], [0.23, 5.2, 32.07], [1.26, 3.23, 31.92], [3.93, 3.71, 31.66], [4.97, 1.74, 31.51], [4.31, 6.5, 30.91], [1.72, 5.4, 30.69], [2.37, 3.47, 30.06], [1.32, 1.49, 29.91], [3.86, 1.97, 29.67], [2.82, 6.7, 29.53], [3.47, 4.77, 28.9], [0.87, 3.66, 28.67], [0.22, 1.73, 28.06], [1.25, 6.45, 27.91], [3.92, 0.24, 27.66], [4.96, 4.96, 27.51], [4.29, 3.03, 26.91]], "relaxed_positions_A": [[4.76, 5.87, 6.94], [5.0, 0.94, 7.88], [3.95, 2.89, 7.85], [1.23, 2.55, 8.06], [0.09, 4.4, 8.25], [0.97, 6.37, 8.9], [3.5, 0.72, 9.1], [2.74, 2.69, 9.54], [3.85, 4.68, 9.75], [1.33, 4.21, 10.09], [2.38, 6.15, 10.3], [1.71, 1.39, 10.83], [4.29, 2.51, 11.02], [4.95, 4.4, 11.66], [3.93, 6.39, 11.81], [1.25, 5.92, 12.08], [0.21, 1.22, 12.19], [0.85, 3.14, 12.85], [3.43, 4.24, 13.02], [2.8, 6.17, 13.65], [3.84, 1.45, 13.79], [1.33, 0.97, 14.05], [2.37, 2.94, 14.19], [1.74, 4.88, 14.83], [4.32, 5.98, 14.99], [4.96, 1.21, 15.63], [3.92, 3.19, 15.77], [1.25, 2.71, 16.03], [0.21, 4.68, 16.17], [0.85, 6.62, 16.8], [3.43, 1.02, 16.97], [2.8, 2.96, 17.6], [3.84, 4.93, 17.74], [1.33, 4.45, 18.0], [2.37, 6.43, 18.14], [1.74, 1.66, 18.78], [4.32, 2.76, 18.94], [4.96, 4.7, 19.58], [3.92, 6.67, 19.72], [1.25, 6.19, 19.98], [0.21, 1.47, 20.12], [0.85, 3.4, 20.75], [3.43, 4.5, 20.92], [2.8, 6.44, 21.56], [3.84, 1.71, 21.7], [1.33, 1.23, 21.96], [2.37, 3.21, 22.1], [1.74, 5.15, 22.74], [4.32, 6.24, 22.9], [4.96, 1.48, 23.54], [3.92, 3.46, 23.68], [1.25, 2.97, 23.94], [0.22, 4.95, 24.08], [0.85, 0.19, 24.72], [3.44, 1.28, 24.89], [2.8, 3.22, 25.52], [3.84, 5.2, 25.66], [1.33, 4.71, 25.92], [2.37, 6.69, 26.07], [1.73, 1.93, 26.7], [2.21, 5.79, 46.8], [2.46, 4.01, 45.86], [1.4, 2.06, 45.88], [3.88, 2.39, 45.66], [2.73, 0.55, 45.48], [3.64, 5.29, 44.86], [0.99, 4.23, 44.59], [0.21, 2.26, 44.17], [1.31, 0.27, 43.96], [3.98, 0.74, 43.62], [5.01, 5.51, 43.42], [4.33, 3.56, 42.91], [1.73, 2.43, 42.67], [2.41, 0.55, 42.02], [1.37, 5.27, 41.87], [3.9, 5.72, 41.62], [2.84, 3.74, 41.51], [3.5, 1.83, 40.85], [0.91, 0.71, 40.63], [0.25, 5.48, 40.03], [1.28, 3.5, 39.89], [3.96, 3.99, 39.62], [4.99, 2.01, 39.47], [4.34, 0.08, 38.87], [1.74, 5.67, 38.66], [2.4, 3.74, 38.02], [1.35, 1.77, 37.89], [3.88, 2.24, 37.63], [2.83, 0.27, 37.49], [3.49, 5.04, 36.86], [0.89, 3.93, 36.64], [0.24, 1.99, 36.04], [1.27, 0.02, 35.9], [3.95, 0.5, 35.63], [4.98, 5.23, 35.48], [4.32, 3.29, 34.88], [1.73, 2.18, 34.67], [2.38, 0.25, 34.03], [1.33, 4.98, 33.9], [3.87, 5.46, 33.64], [2.82, 3.48, 33.5], [3.47, 1.55, 32.87], [0.88, 0.44, 32.65], [0.23, 5.21, 32.05], [1.26, 3.23, 31.9], [3.93, 3.72, 31.64], [4.97, 1.74, 31.49], [4.32, 6.5, 30.88], [1.73, 5.4, 30.68], [2.37, 3.47, 30.04], [1.32, 1.5, 29.9], [3.86, 1.97, 29.65], [2.81, 6.7, 29.51], [3.46, 4.77, 28.86], [0.86, 3.67, 28.67], [0.22, 1.73, 28.05], [1.25, 6.46, 27.9], [3.92, 0.24, 27.64], [4.96, 4.97, 27.5], [4.31, 3.02, 26.87]], "largest_force_eV_per_A": 0.036}, "notes_on_the_results": {"warnings": ["HfO₂'s bare levels, and so the dipole, are those of its partly filled plane, and may be far from a real surface's. So may the line-up, where the crystals hardly bond.", "HfZrO₄'s bare levels, and so the dipole, are those of its partly filled plane, and may be far from a real surface's. So may the line-up, where the crystals hardly bond."]}, "run_times": ["structure search with the learned potential PET-MAD and D3 (120 atoms): 544 s on 16 vCPUs (AMD EPYC).", "r²SCAN+rVV10 potentials and edges of a bulk crystal in our DFT code, 2 runs (12 atoms): 6 to 13 s each on 16 vCPUs (AMD EPYC).", "HSE06 band edges of a bulk crystal in our DFT code, 2 runs (12 atoms): 9 s each on 16 vCPUs (AMD EPYC).", "r²SCAN+rVV10 relaxation of a slab in our DFT code, 5 runs (60 to 120 atoms): 108 to 611 s each on 16 vCPUs (Intel Xeon).", "r²SCAN+rVV10 single point of a slab in our DFT code, 5 runs (60 to 120 atoms): 51 to 117 s each on 16 vCPUs (Intel Xeon)."]}